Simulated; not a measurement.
{"material": "amorphous Si₁₈Ge₅Se₆₇S₁₀", "family": "chalcogenide glasses", "design": {"Ge": 5, "As": 0, "Sb": 0, "Si": 18, "Ga": 0, "chalcogens": {"Se": 87, "S": 13}}, "nominal_atomic_percent": {"Si": 18, "Ge": 5, "Se": 66.99, "S": 10.01}, "method": "One small cell of this glass, which a learned potential quenched from the melt. r²SCAN-D3 in the DFT code relaxed the atoms without spin, in a cell whose volume the potential had set, and HSE06 was run on the result. A gap lies between a cell's highest filled and lowest empty levels at Γ. The gap without tail states leaves about four orbitals per hundred atoms out of each band. The formation energy is from the elements' crystals, with no correction. The quench is many orders of magnitude faster than any real melt's, and the glass has no hydrogen or pores, so a deposited film may be denser or lighter. This composition may crystallise or unmix when it is really melted. In tests r²SCAN-D3 lowered the potential's resting cells by 20 to 75 meV/atom, so the potential's structures are approximate.", "check_against_measurements": "None of these values has been checked against measurements.", "atoms_in_the_cell": {"Ge": 4, "S": 8, "Se": 53, "Si": 14}, "shows_crystalline_order": false, "formation_energy_ev_per_atom": -0.242, "r2scan_gap_ev": 1.164, "r2scan_gap_without_tail_states_ev": 2.015, "hse06_gap_ev": 1.642, "hse06_gap_without_tail_states_ev": 2.622, "relaxation": {"converged": true, "steps": 48, "energy_change_ev": -3.37, "largest_force_left_ev_per_angstrom": 0.055}, "structure_from_the_learned_potential": {"cubic_cell_side_angstrom": 13.74, "positions_angstrom": {"Ge": [[0.741, 0.146, 2.568], [6.082, 3.21, 6.955], [1.311, 10.292, 6.678], [4.436, 0.578, 11.272]], "S": [[0.21, 11.993, 13.47], [3.427, 5.907, 4.862], [3.171, 4.17, 5.836], [7.981, 4.47, 9.905], [7.493, 12.669, 0.658], [5.864, 10.657, 3.1], [2.409, 10.024, 1.782], [10.615, 3.711, 8.042]], "Se": [[2.032, 1.972, 13.713], [0.276, 4.596, 11.812], [5.459, 5.0, 12.07], [10.988, 4.474, 0.083], [2.968, 9.332, 5.255], [0.282, 3.063, 6.941], [9.052, 8.834, 3.691], [7.678, 1.528, 7.376], [2.835, 2.324, 11.472], [11.579, 4.021, 3.593], [8.393, 7.496, 12.011], [6.12, 7.599, 9.321], [0.59, 1.846, 4.525], [1.032, 12.557, 5.947], [12.328, 0.699, 9.168], [1.929, 10.167, 8.978], [0.464, 4.717, 9.435], [5.537, 2.194, 1.022], [5.489, 7.125, 2.587], [6.684, 0.531, 3.935], [4.616, 3.337, 8.853], [3.711, 6.656, 1.092], [10.902, 1.254, 5.731], [4.164, 13.049, 9.256], [1.917, 8.924, 12.353], [6.683, 1.372, 11.238], [13.605, 12.027, 3.996], [12.795, 8.782, 1.039], [13.635, 7.077, 6.866], [6.799, 9.715, 6.446], [8.689, 4.244, 4.986], [12.092, 5.853, 12.276], [11.147, 5.749, 2.071], [0.591, 7.057, 9.113], [11.5, 9.497, 12.923], [12.894, 9.274, 6.483], [8.579, 12.447, 4.761], [4.7, 2.69, 5.074], [5.445, 9.534, 13.413], [7.076, 5.28, 6.385], [9.662, 8.904, 8.801], [9.23, 1.724, 1.344], [10.991, 12.115, 1.919], [8.558, 8.864, 1.379], [10.588, 13.111, 12.33], [1.91, 12.488, 9.439], [8.01, 12.198, 9.001], [10.251, 11.278, 6.123], [3.67, 7.468, 6.492], [7.214, 10.89, 10.841], [3.195, 13.538, 2.821], [0.148, 3.656, 3.159], [4.212, 12.815, 13.075]], "Si": [[0.842, 10.012, 0.32], [7.87, 8.781, 10.204], [3.761, 0.729, 0.845], [9.538, 13.321, 0.619], [11.813, 11.657, 13.584], [6.183, 3.468, 10.514], [9.42, 2.744, 6.564], [7.541, 10.423, 4.386], [8.646, 10.522, 7.555], [7.003, 6.13, 10.829], [6.315, 9.072, 1.722], [12.028, 2.129, 7.548], [7.174, 0.753, 1.755], [3.401, 8.78, 0.338]]}}, "structure_relaxed_by_dft": {"cubic_cell_side_angstrom": 13.74, "positions_angstrom": {"Ge": [[0.796, 0.091, 2.205], [5.855, 3.608, 7.053], [0.908, 10.458, 6.979], [4.394, 0.768, 11.299]], "S": [[0.641, 12.211, 13.091], [2.161, 5.892, 5.673], [2.457, 3.893, 6.223], [8.139, 4.522, 9.944], [8.009, 12.95, 0.149], [5.725, 9.834, 4.51], [1.971, 9.823, 1.649], [10.523, 3.553, 7.261]], "Se": [[2.445, 2.45, 0.206], [13.534, 4.032, 11.533], [5.747, 5.152, 12.231], [10.35, 4.27, 13.495], [2.791, 9.203, 6.171], [13.661, 1.616, 6.223], [8.988, 8.322, 4.665], [7.21, 1.712, 7.374], [2.961, 2.652, 11.639], [11.474, 4.84, 3.434], [8.892, 7.494, 12.054], [6.489, 7.808, 9.564], [13.348, 1.904, 3.873], [1.681, 12.164, 5.506], [12.191, 0.798, 9.058], [0.886, 11.205, 9.261], [13.442, 3.599, 9.281], [5.931, 2.193, 1.316], [4.382, 7.146, 3.124], [6.789, 13.302, 3.614], [4.584, 4.065, 8.995], [3.661, 6.652, 0.935], [10.11, 0.612, 5.684], [3.988, 13.475, 9.206], [2.765, 9.352, 12.118], [6.648, 1.534, 11.119], [0.005, 12.149, 3.833], [12.874, 8.961, 13.41], [13.508, 5.904, 6.459], [7.552, 10.874, 7.172], [8.103, 3.901, 4.552], [11.51, 5.285, 11.783], [10.921, 5.864, 1.463], [0.06, 6.031, 8.662], [11.74, 10.281, 11.772], [12.643, 9.397, 6.288], [8.648, 11.818, 3.652], [4.275, 3.166, 5.27], [5.59, 9.792, 0.757], [7.287, 5.342, 6.238], [10.145, 8.64, 8.736], [9.555, 1.557, 1.982], [11.287, 11.821, 1.449], [8.202, 8.132, 2.435], [11.305, 0.322, 12.517], [1.607, 13.42, 9.079], [9.794, 12.163, 9.748], [11.276, 11.327, 6.358], [3.165, 7.118, 7.237], [7.936, 11.01, 10.73], [3.179, 0.153, 2.881], [0.009, 4.153, 3.246], [4.283, 13.045, 13.152]], "Si": [[1.085, 10.146, 13.473], [8.42, 8.827, 10.236], [4.012, 0.967, 0.959], [10.022, 13.541, 0.594], [12.231, 12.059, 13.118], [6.264, 3.689, 10.539], [8.987, 2.523, 6.195], [7.767, 10.226, 5.007], [9.722, 10.742, 7.942], [7.328, 6.215, 10.993], [6.007, 8.718, 2.714], [11.563, 1.652, 7.123], [7.491, 0.582, 1.711], [3.504, 8.884, 0.478]]}}, "run_times": ["a learned potential's quench at 0.5 K/ps in LAMMPS, 4 melts to a run, 4 runs (400 atoms): 5,720 to 5,897 s each on 4 vCPUs (AMD EPYC).", "a learned potential's quench of 6 small cells in LAMMPS (79 atoms): 171 s on 4 vCPUs (AMD EPYC).", "r²SCAN-D3 relaxation, 6 runs (79 to 81 atoms): 205 to 773 s each on 16 vCPUs (Intel Xeon).", "r²SCAN-D3 single point, 6 runs (79 to 81 atoms): 13 to 30 s each on 16 vCPUs (Intel Xeon).", "HSE06 single point, 6 runs (79 to 81 atoms): 38 to 82 s each on 16 vCPUs (Intel Xeon)."]}